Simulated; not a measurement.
{"material": "P6₃mc AlN(11-20) on Pnnm FeP₂(010)", "family": "junctions of semiconductors and insulators", "design": {"substrate": "FeP2", "film": "AlN", "fit": 1}, "method": "One abrupt interface between two stoichiometric slabs in vacuum, at 0 K, with the film strained to the substrate. Indices are on the axes of each space group's standard setting. Each crystal was relaxed beforehand in r²SCAN+rVV10 in VASP. The learned potential PET-MAD ranked its faces and endings, and with D3 chose the arrangement, and but for magnetic metals and some other magnets set the film's thinning and inner displacements and each slab's far face, which DFT holds as they are. r²SCAN+rVV10 in our DFT code (PAW, 480 eV, dipole correction) relaxed up to 6 Å on each side of the interface, and the same atoms of each slab alone, for up to three pairs of endings. The values are those of the pair with the highest work of separation less the cost of its two cuts, which is the potential's less what the bare slabs gain in DFT. Band edges are those of the unstrained bulk crystals in HSE06, plus any spin–orbit shift from r²SCAN in VASP, lined up by the atoms' potentials in each slab's middle, and followed to the interface along any field there.", "check_against_measurements": {"summary": "The valence offsets were compared with published measurements on 103 pairs, whatever face was measured, and the conduction offsets on 40, many of them derived from measured gaps. They were 0.91 and 0.93 eV off (root mean square). Half of the valence offsets were within 0.38 eV, but 19 missed by over 1 eV, and the worst by 3.9 eV. Sorted afterwards, those with a face that is said to be made neutral by a partly filled plane, or with a warning of a field, did no better than predicting no change, and those with a gap of over 6 eV were about 1.2 eV off. The work and the dipole are unchecked. About a fifth of the library was added after this comparison: most of its magnets, ordered alloys and semimetals, every crystal of over 24 atoms, and those with Pr, Nd or a noble gas.", "properties": {"valence offset": {"bar": "missed, with a mean error in a change of 0.92 eV, against a bar of 0.35 and 1.76 for predicting no change", "least_change_taken_as_resolved": "0.95 eV"}, "conduction offset": {"bar": "missed, with a mean error in a change of 0.70 eV, against a bar of 0.35 and 1.42 for predicting no change", "least_change_taken_as_resolved": "0.95 eV"}}}, "warnings": ["Nothing tests how far the two crystals would react in time, or whether this interface could be grown. Other faces, endings or oxygen contents can give very different values."], "substrate": {"formula": "FeP2", "space_group": "Pnnm", "lattice_lengths_A": [4.918, 5.621, 2.711], "face": "(010)", "cells_in_the_ending": 1, "outer_planes_before_relaxing": "P, Fe at 0.7 Å, P at 1.5 Å, P at 2.8 Å", "on_the_relaxed_bare_face": "each element's outermost atom lies at a depth of 0.0 Å for P and 0.9 Å for Fe", "hse06_gap_eV": 1.61, "r2scan_rvv10_gap_without_spin_orbit_coupling_eV": 0.68, "spin_orbit_coupling_included": false, "bare_ionisation_energy_eV": 6.5, "bare_electron_affinity_eV": 4.89}, "film": {"formula": "AlN", "space_group": "P6_3mc", "lattice_lengths_A": [3.102, 3.102, 4.972], "face": "(11-20)", "cells_in_the_ending": 1, "outer_planes_before_relaxing": "Al₂N₂, Al₂N₂ at 1.6 Å", "on_the_relaxed_bare_face": "each element's outermost atom lies at a depth of 0.0 Å for N and 0.2 Å for Al", "note": "The lattice lengths are the unstrained crystal's, and the bare levels the strained film's.", "hse06_gap_eV": 5.64, "r2scan_rvv10_gap_without_spin_orbit_coupling_eV": 4.88, "spin_orbit_coupling_included": false, "bare_ionisation_energy_eV": 6.84, "bare_electron_affinity_eV": 1.2}, "fit": "1 cell of AlN(11-20) on 2 of FeP₂(010), with [0001] along [100], in 26.7 Å² and 96 atoms; the film is strained by +0.9% and −1.1% in the plane and +0.1% along its normal", "values": {"valence_offset_eV": -1.64, "conduction_offset_eV": 2.39, "work_of_separation_J_per_m2": 1.95, "shortest_distance_across_A": 1.71, "interface_dipole_eV": -1.3, "alignment": "straddling (type I), with the lower conduction edge in FeP₂ and the higher valence edge in FeP₂"}, "standard_errors": {}, "definitions": {"valence_offset_eV": "The film's valence edge less the substrate's.", "conduction_offset_eV": "The film's conduction edge less the substrate's.", "work_of_separation_J_per_m2": "The energy to part the interface into two relaxed slabs, with the film still strained.", "shortest_distance_across_A": "The shortest distance between an atom of the substrate and one of the film.", "interface_dipole_eV": "How far joining raises the film's levels against the substrate's, from where a common vacuum level puts them."}, "search": ["the learned potential PET-MAD, with D3's dispersion, relaxed 32 placings, and has a work of separation of 2.33 J/m² for this one", "FeP₂ ends, before relaxing and in one cell of its face, in P, Fe at 0.7 Å, P at 1.5 Å, P at 2.8 Å", "AlN ends, before relaxing and in one cell of its face, in Al₂N₂, Al₂N₂ at 1.6 Å"], "other_endings": [], "bonding": "shortest distance across 1.71 Å (N–P, the film's atom first); contacts within 1.17 times their covalent radii and 0.7 Å of both atoms' shortest: N–P 3.8 per nm² at 1.71 Å, Al–P 3.8 per nm² at 2.27 Å, N–Fe 3.8 per nm² at 2.37 Å, Al–Fe 11.3 per nm² at 2.63–2.91 Å", "structure": {"cell_A": [[0.0, 4.918, 0.0], [-5.422, 0.0, 0.0], [0.0, 0.0, 53.76]], "symbols": "P Fe P P Fe P P Fe P P Fe P P Fe P P Fe P P Fe P P Fe P P Fe P P Fe P P Fe P P Fe P P Fe P P Fe P P Fe P P Fe P Al Al N N Al Al N N Al Al N N Al Al N N Al Al N N Al Al N N Al Al N N Al Al N N Al Al N N Al Al N N Al Al N N Al Al N N", "substrate_atoms": 48, "positions_from_the_learned_potential_A": [[-2.71, 4.11, 7.06], [-1.36, 2.54, 7.89], [-2.71, 0.9, 8.5], [-1.36, 3.31, 9.88], [-2.71, 0.01, 10.59], [-1.35, 1.61, 11.32], [-2.71, 4.08, 12.65], [-1.36, 2.46, 13.38], [-2.71, 0.84, 14.12], [-1.36, 3.3, 15.46], [-2.71, 0.0, 16.19], [-1.36, 1.62, 16.93], [-2.71, 4.08, 18.27], [-1.36, 2.46, 19.0], [-2.71, 0.84, 19.74], [-1.36, 3.3, 21.08], [-2.71, 0.0, 21.81], [-1.36, 1.62, 22.55], [-2.71, 4.08, 23.88], [-1.36, 2.45, 24.62], [-2.71, 0.84, 25.35], [-1.35, 3.33, 26.68], [-2.71, 0.04, 27.46], [-1.2, 1.61, 28.04], [-5.42, 4.11, 7.06], [-4.07, 2.54, 7.89], [-5.42, 0.9, 8.5], [-4.07, 3.31, 9.88], [-5.42, 0.01, 10.59], [-4.07, 1.61, 11.32], [0.0, 4.08, 12.65], [-4.07, 2.46, 13.38], [0.0, 0.84, 14.12], [-4.07, 3.3, 15.46], [0.0, 0.0, 16.19], [-4.07, 1.62, 16.93], [0.0, 4.08, 18.27], [-4.07, 2.46, 19.0], [0.0, 0.84, 19.74], [-4.07, 3.3, 21.08], [0.0, 0.0, 21.81], [-4.07, 1.62, 22.55], [-0.0, 4.06, 23.86], [-4.06, 2.46, 24.6], [-0.0, 0.83, 25.31], [-4.06, 3.36, 26.64], [-0.01, 0.01, 27.33], [-4.13, 1.67, 27.95], [-4.06, 3.97, 46.53], [-0.12, 1.52, 46.53], [-3.9, 2.21, 46.7], [-0.28, 4.67, 46.7], [-1.2, 4.07, 45.22], [-2.98, 1.61, 45.22], [-1.19, 2.18, 45.18], [-2.99, 4.64, 45.18], [-3.9, 4.07, 43.6], [-0.28, 1.61, 43.6], [-3.89, 2.17, 43.62], [-0.29, 4.63, 43.62], [-1.19, 4.07, 42.07], [-2.99, 1.61, 42.07], [-1.19, 2.17, 42.07], [-2.99, 4.63, 42.07], [-3.9, 4.07, 40.52], [-0.28, 1.61, 40.52], [-3.9, 2.17, 40.52], [-0.28, 4.63, 40.52], [-1.19, 4.07, 38.97], [-2.99, 1.61, 38.97], [-1.19, 2.17, 38.97], [-2.99, 4.63, 38.97], [-3.9, 4.07, 37.42], [-0.28, 1.61, 37.42], [-3.9, 2.17, 37.42], [-0.28, 4.63, 37.42], [-1.19, 4.07, 35.86], [-2.99, 1.61, 35.86], [-1.19, 2.17, 35.86], [-2.99, 4.63, 35.86], [-3.9, 4.07, 34.32], [-0.28, 1.61, 34.32], [-3.91, 2.18, 34.34], [-0.28, 4.63, 34.3], [-1.18, 4.07, 32.75], [-2.99, 1.6, 32.83], [-1.2, 2.17, 32.74], [-2.98, 4.63, 32.76], [-3.88, 4.05, 31.19], [-0.27, 1.58, 31.23], [-3.94, 2.19, 31.32], [-0.24, 4.63, 31.17], [-1.15, 4.11, 29.6], [-3.02, 1.54, 29.9], [-1.25, 2.2, 29.65], [-2.89, 4.63, 29.72]], "relaxed_positions_A": [[-2.71, 4.11, 7.06], [-1.36, 2.54, 7.89], [-2.71, 0.9, 8.5], [-1.36, 3.31, 9.88], [-2.71, 0.01, 10.59], [-1.35, 1.61, 11.32], [-2.71, 4.08, 12.65], [-1.36, 2.46, 13.38], [-2.71, 0.84, 14.12], [-1.36, 3.3, 15.46], [-2.71, 0.0, 16.19], [-1.36, 1.62, 16.93], [-2.71, 4.08, 18.27], [-1.36, 2.46, 19.0], [-2.71, 0.84, 19.74], [-1.36, 3.3, 21.08], [-2.71, 0.0, 21.81], [-1.36, 1.62, 22.55], [-2.71, 4.08, 23.9], [-1.36, 2.45, 24.64], [-2.71, 0.84, 25.38], [-1.35, 3.32, 26.74], [-2.72, 0.04, 27.48], [-1.2, 1.58, 28.11], [-5.42, 4.11, 7.06], [-4.07, 2.54, 7.89], [-5.42, 0.9, 8.5], [-4.07, 3.31, 9.88], [-5.42, 0.01, 10.59], [-4.07, 1.61, 11.32], [0.0, 4.08, 12.65], [-4.07, 2.46, 13.38], [0.0, 0.84, 14.12], [-4.07, 3.3, 15.46], [0.0, 0.0, 16.19], [-4.07, 1.62, 16.93], [0.0, 4.08, 18.27], [-4.07, 2.46, 19.0], [0.0, 0.84, 19.74], [-4.07, 3.3, 21.08], [0.0, 0.0, 21.81], [-4.07, 1.62, 22.55], [-0.01, 4.07, 23.86], [-4.06, 2.47, 24.6], [0.0, 0.83, 25.33], [-4.06, 3.36, 26.65], [-0.03, 0.01, 27.37], [-4.12, 1.65, 27.98], [-4.05, 3.94, 46.62], [-0.11, 1.48, 46.62], [-3.89, 2.18, 46.79], [-0.27, 4.64, 46.79], [-1.19, 4.04, 45.31], [-2.97, 1.58, 45.31], [-1.18, 2.15, 45.27], [-2.98, 4.61, 45.27], [-3.89, 4.03, 43.69], [-0.26, 1.57, 43.69], [-3.88, 2.14, 43.71], [-0.28, 4.6, 43.71], [-1.18, 4.03, 42.16], [-2.98, 1.57, 42.16], [-1.18, 2.14, 42.16], [-2.98, 4.6, 42.16], [-3.88, 4.03, 40.61], [-0.27, 1.57, 40.61], [-3.89, 2.14, 40.61], [-0.27, 4.6, 40.61], [-1.17, 4.03, 39.06], [-2.98, 1.57, 39.06], [-1.18, 2.14, 39.06], [-2.98, 4.6, 39.06], [-3.88, 4.03, 37.51], [-0.27, 1.57, 37.5], [-3.89, 2.14, 37.5], [-0.27, 4.6, 37.51], [-1.17, 4.03, 35.95], [-2.98, 1.57, 35.95], [-1.18, 2.14, 35.95], [-2.98, 4.6, 35.95], [-3.88, 4.03, 34.4], [-0.27, 1.57, 34.39], [-3.9, 2.14, 34.42], [-0.27, 4.6, 34.39], [-1.16, 4.04, 32.82], [-2.98, 1.57, 32.9], [-1.19, 2.14, 32.82], [-2.96, 4.6, 32.85], [-3.84, 4.03, 31.26], [-0.26, 1.56, 31.29], [-3.93, 2.16, 31.4], [-0.22, 4.6, 31.26], [-1.08, 4.11, 29.64], [-3.03, 1.52, 29.96], [-1.25, 2.18, 29.71], [-2.84, 4.62, 29.82]], "largest_force_eV_per_A": 0.053}, "run_times": ["structure search with the learned potential PET-MAD and D3 (96 atoms): 250 s on 16 vCPUs (AMD EPYC).", "r²SCAN+rVV10 potentials and edges of a bulk crystal in our DFT code, 2 runs (4 to 6 atoms): 4 to 7 s each on 16 vCPUs (AMD EPYC).", "HSE06 band edges of a bulk crystal in our DFT code, 2 runs (4 to 6 atoms): 6 to 8 s each on 16 vCPUs (AMD EPYC, Intel Xeon).", "r²SCAN+rVV10 relaxation of a slab in our DFT code, 3 runs (48 to 96 atoms): 29 to 220 s each on 16 vCPUs (AMD EPYC).", "r²SCAN+rVV10 single point of a slab in our DFT code, 3 runs (48 to 96 atoms): 8 to 130 s each on 16 vCPUs (AMD EPYC)."]}